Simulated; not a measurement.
{"subject": "Diffusion of Ti along the Σ11 (113)[1-10] symmetric tilt boundary of Cu (fcc)", "series": ["Solutes and the host's own atoms diffusing along the Σ11 (113)[1-10] symmetric tilt boundary of Cu (fcc), in which the moving element changes", "Diffusion of Ti along grain boundaries of Cu (fcc), in which the boundary changes", "Diffusion of Ti along the Σ11 (113)[1-10] symmetric tilt boundary of metals, in which the host changes"], "method": "Plane-wave PAW r²SCAN, at a cutoff of 450 eV, with no spin–orbit coupling, zero-point energy, tunnelling or entropy. The periodic cell has 176 sites and one defect, 9.8 Å from its images. Its size is fixed, as are the atoms at its second boundary, 12.0 Å away. The perfect crystal's cell has 108 sites, and meshes that are about as dense. A learned potential proposed the defect's forms and the hops between them, some of several atoms at once, within about 4.5 Å of the boundary. An optimiser of ours then relaxed on r²SCAN's forces the forms that might be lowest, and the forms and saddles of the lowest routes, aiming at 0.03 eV/Å, on 4 k-points and with a Gaussian smearing of 0.25 eV. It passed by those of the host's hops that the potential, corrected by the case's DFT results, put about 0.3 eV or more under their route's top. Hops in which atoms pass from site to site in a ring round the cell were left out. Each relaxed hop was traced from end to end, in steps that move no atom by more than about 1 Å, so a short one may have no points but its ends and its top. No frequencies were calculated. Each energy is a single point on 30 k-points, with a search for lower electronic states, extrapolated from a smearing of 0.15 eV. There the program solves a few k-points and interpolates to the rest, and the search's trials take a coarser mesh. The other methods are such single points on r²SCAN's deciding structures, on 30 k-points, scaled to their own volume of Cu: PBEsol (360 eV, lengths × 0.9964) and RPBE (360 eV, lengths × 1.0269). Lengths, charges and moments are r²SCAN's. A route is a chain of hops that carries Ti on without end, at least partly along the named direction, and its migration barrier is its highest point over that defect's lowest form. A guest and its vacancy or extra atom travel together, within about half the cell's width, so routes on which they part are left out. Each activation energy counts from the lowest state in its own cell, so where the boundary binds the mover it can have a higher one than the crystal and still carry more. An activation energy adds the cost of forming that defect from the lowest state of Ti in the same cell, with the host's atoms taken from or given to the perfect crystal.", "known_errors": "In random cases without a gap, a second search, twice as hard and on another potential, changed the easiest direction's value by 0.03 eV on average (2% of the mean value), and by over 0.1 eV in 4 of 32, and the other direction's by 0.02 eV on average (1% of the mean value), and by over 0.1 eV in 3 of 32. In tests, mostly of metals' grain boundaries, a new search in a cell of about twice the area changed the easiest direction's value by 0.15 eV on average (8% of the mean value), and by over 0.1 eV in 7 of 12, and the other direction's by 0.13 eV on average (6% of the mean value), and by over 0.1 eV in 3 of 11. One ordered boundary or interface at 0 K isn't a real one, which is more disordered and has many routes.", "lab_check": "This sort missed its lab check, of activation energies in metals. Differences between guests in one metal were off by 0.41 eV, or 148% of their measured size. Differences between metals' self-diffusion were off by 0.50 eV, or 54% of their measured size. Most guests' measurements are of the triple product, which includes segregation, and were compared with the route's top over the guest in the perfect crystal. The median of three of our higher-energy boundaries stood for a polycrystal. Each was taken in its easiest direction, though a real polycrystal needs the harder ones too.", "clean_boundary": {"method": "r²SCAN", "crystal": "fcc", "sigma": 11, "disorientation_deg": 50.48, "energy_J_m2": 0.348, "excess_volume_A": 0.14, "work_of_separation_J_m2": 3.36, "roomiest_hole_radius_A": 1.92, "roomiest_hole_radius_in_the_bulk_A": 1.79, "repeat_in_coincidence_cells": 1, "found_by": "A search of 2,376 trials on interatomic potentials, ranked by the learned PET-MAD, varied the grains' slide, the boundary's number of atoms and its repeat, at the crystal's composition. r²SCAN relaxed the lowest candidates, and this is the lowest of those that ended soundly, or the simplest that ties with it."}, "in_the_perfect_crystal": [{"defect": "Ti on a site", "searched": {"PET-MAD": {"starts": 5, "forms": 1}, "r²SCAN": {"forms": 1}}, "forms": [{"form": "A", "Ti": {"neighbours_A": {"Cu": [2.57, 2.57, 2.57, 2.57, 2.57, 2.57, 2.57, 2.57, 2.57, 2.57, 2.57, 2.58]}, "next_atom_beyond_those_A": 3.57, "Voronoi_volume_A3": 12.0, "from_the_nearest_Cu_site_A": 0.0, "Bader_charge_e": 1.39, "moment_muB": 0.0}, "over_the_lowest_form_eV": {"r²SCAN": 0.0}}], "lowest_form_over_the_lowest_state_of_Ti_here_eV": {"r²SCAN": 0.0, "PBEsol": 0.0, "RPBE": 0.0}}, {"defect": "Ti in place of Cu, with one Cu vacancy", "searched": {"PET-MAD": {"starts": 20, "forms": 7, "paths": 17}, "r²SCAN": {"forms": 7, "paths": 2, "further_tops_looked_at": 5}}, "forms": [{"form": "A", "Ti": {"neighbours_A": {"Cu": [2.57, 2.57, 2.57, 2.57, 2.57, 2.57, 2.57, 2.57, 2.58, 2.58, 2.58, 2.58]}, "next_atom_beyond_those_A": 3.56, "Voronoi_volume_A3": 12.1, "from_the_nearest_Cu_site_A": 0.0, "Bader_charge_e": 1.39, "moment_muB": 0.0}, "emptiest_Cu_site_before_it_was_emptied": {"neighbours_A": {"Cu": [2.53, 2.53, 2.53, 2.53, 2.53, 2.53, 2.53, 2.53, 2.53, 2.53, 2.53, 2.53]}, "next_atom_beyond_those_A": 3.58, "Voronoi_volume_A3": 11.4}, "nearest_atom_to_that_site_now_A": 2.48, "Ti_to_that_A": 6.69, "over_the_lowest_form_eV": {"r²SCAN": 0.0}}, {"form": "B", "Ti": {"neighbours_A": {"Cu": [2.52, 2.53, 2.53, 2.53, 2.56, 2.56, 2.63, 2.63, 2.63, 2.63, 2.67]}, "next_atom_beyond_those_A": 3.39, "Voronoi_volume_A3": 13.3, "from_the_nearest_Cu_site_A": 0.17, "Bader_charge_e": 1.39, "moment_muB": 0.0}, "emptiest_Cu_site_before_it_was_emptied": {"neighbours_A": {"Cu": [2.53, 2.53, 2.53, 2.53, 2.53, 2.53, 2.53, 2.53, 2.53, 2.53, 2.53, 2.53]}, "next_atom_beyond_those_A": 3.58, "Voronoi_volume_A3": 11.4}, "nearest_atom_to_that_site_now_A": 2.36, "Ti_to_that_A": 2.36, "over_the_lowest_form_eV": {"r²SCAN": 0.01}}, {"form": "C", "Ti": {"neighbours_A": {"Cu": [2.57, 2.57, 2.57, 2.57, 2.57, 2.57, 2.57, 2.57, 2.57, 2.57, 2.58, 2.58]}, "next_atom_beyond_those_A": 3.56, "Voronoi_volume_A3": 12.0, "from_the_nearest_Cu_site_A": 0.0, "Bader_charge_e": 1.38, "moment_muB": 0.0}, "emptiest_Cu_site_before_it_was_emptied": {"neighbours_A": {"Cu": [2.53, 2.53, 2.53, 2.53, 2.53, 2.53, 2.53, 2.53, 2.53, 2.53, 2.53, 2.53]}, "next_atom_beyond_those_A": 3.58, "Voronoi_volume_A3": 11.4}, "nearest_atom_to_that_site_now_A": 2.49, "Ti_to_that_A": 5.65, "over_the_lowest_form_eV": {"r²SCAN": 0.05}}, {"form": "D", "Ti": {"neighbours_A": {"Cu": [2.56, 2.56, 2.57, 2.57, 2.57, 2.57, 2.57, 2.57, 2.57, 2.57, 2.57, 2.57]}, "next_atom_beyond_those_A": 3.56, "Voronoi_volume_A3": 12.0, "from_the_nearest_Cu_site_A": 0.01, "Bader_charge_e": 1.38, "moment_muB": 0.0}, "emptiest_Cu_site_before_it_was_emptied": {"neighbours_A": {"Cu": [2.53, 2.53, 2.53, 2.53, 2.53, 2.53, 2.53, 2.53, 2.53, 2.53, 2.53, 2.53]}, "next_atom_beyond_those_A": 3.58, "Voronoi_volume_A3": 11.4}, "nearest_atom_to_that_site_now_A": 2.49, "Ti_to_that_A": 3.58, "over_the_lowest_form_eV": {"r²SCAN": 0.07}}], "lowest_form_over_the_lowest_state_of_Ti_here_eV": {"r²SCAN": 1.14, "PBEsol": 1.23, "RPBE": 0.98}, "main_hops": [{"hop": 1, "between_forms": ["B", "B"], "atoms_that_move_A": [["Ti", 2.19]], "Ti_at_the_top": {"neighbours_A": {"Cu": [2.41, 2.41, 2.41, 2.41, 2.75, 2.75, 2.75, 2.76]}, "next_atom_beyond_those_A": 3.28, "Voronoi_volume_A3": 14.9, "Bader_charge_e": 1.4, "moment_muB": 0.33}, "top_over_its_two_ends_eV": {"r²SCAN": [0.57, 0.57]}, "top_over_the_lowest_form_eV": {"r²SCAN": 0.57}}, {"hop": 2, "between_forms": ["D", "B"], "atoms_that_move_A": [["Cu", 2.42]], "Cu_at_the_top": {"neighbours_A": {"Cu": [2.33, 2.33, 2.35, 2.35, 2.67, 2.74, 2.76], "Ti": [2.69]}, "next_atom_beyond_those_A": 3.25, "Voronoi_volume_A3": 14.4, "Bader_charge_e": -0.02, "moment_muB": 0.0}, "top_over_its_two_ends_eV": {"r²SCAN": [0.67, 0.73]}, "top_over_the_lowest_form_eV": {"r²SCAN": 0.74}}], "lowest_route_in_any_direction": {"hops_in_a_repeat": 5, "repeat_A": 2.53, "highest_hop": 2, "migration_barrier_eV": {"r²SCAN": 0.74, "PBEsol": 0.74, "RPBE": 0.63}}}, {"defect": "Ti as an interstitial, or on a site beside an interstitial Cu atom", "not_calculated": "The learned potential put this defect's forms, and any routes that it found, over 1 eV above another's."}], "at_the_boundary": [{"defect": "Ti on a site", "searched": {"PET-MAD": {"starts": 21, "forms": 5}, "r²SCAN": {"forms": 4}}, "forms": [{"form": "A", "Ti": {"height_A": 0.0, "neighbours_A": {"Cu": [2.57, 2.57, 2.57, 2.57, 2.6, 2.6, 2.6, 2.6, 2.67, 2.67, 2.67, 2.67]}, "next_atom_beyond_those_A": 3.53, "Voronoi_volume_A3": 12.8, "from_the_nearest_Cu_site_A": 0.08, "Bader_charge_e": 1.4, "moment_muB": -0.0}, "over_the_lowest_form_eV": {"r²SCAN": 0.0}}], "lowest_form_over_the_lowest_state_of_Ti_here_eV": {"r²SCAN": 0.0, "PBEsol": 0.0, "RPBE": 0.0}}, {"defect": "Ti in place of Cu, with one Cu vacancy", "searched": {"PET-MAD": {"starts": 142, "forms": 113, "paths": 227}, "r²SCAN": {"forms": 15, "paths": 12, "further_tops_looked_at": 2}}, "forms": [{"form": "A", "Ti": {"height_A": 0.43, "neighbours_A": {"Cu": [2.46, 2.57, 2.58, 2.66, 2.67, 2.76, 2.77, 2.9, 2.93, 2.94, 3.11, 3.11]}, "next_atom_beyond_those_A": 3.3, "Voronoi_volume_A3": 15.5, "from_the_nearest_Cu_site_A": 0.77, "Bader_charge_e": 1.42, "moment_muB": 0.62}, "emptiest_Cu_site_before_it_was_emptied": {"height_A": 1.19, "neighbours_A": {"Cu": [2.39, 2.49, 2.51, 2.51, 2.51, 2.51, 2.53, 2.53, 2.57, 2.59, 2.59]}, "next_atom_beyond_those_A": 3.48, "Voronoi_volume_A3": 11.8}, "nearest_atom_to_that_site_now_A": 1.63, "Ti_to_that_A": 1.63, "over_the_lowest_form_eV": {"r²SCAN": 0.0}}, {"form": "B", "Ti": {"height_A": 1.13, "neighbours_A": {"Cu": [2.43, 2.5, 2.51, 2.56, 2.57, 2.6, 2.67, 2.67, 2.71, 2.76]}, "next_atom_beyond_those_A": 3.08, "Voronoi_volume_A3": 13.9, "from_the_nearest_Cu_site_A": 0.28, "Bader_charge_e": 1.39, "moment_muB": 0.0}, "emptiest_Cu_site_before_it_was_emptied": {"height_A": 1.19, "neighbours_A": {"Cu": [2.39, 2.49, 2.51, 2.51, 2.51, 2.51, 2.53, 2.53, 2.57, 2.59, 2.59]}, "next_atom_beyond_those_A": 3.48, "Voronoi_volume_A3": 11.8}, "nearest_atom_to_that_site_now_A": 2.19, "Ti_to_that_A": 2.25, "over_the_lowest_form_eV": {"r²SCAN": 0.36}}, {"form": "C", "Ti": {"height_A": 0.04, "neighbours_A": {"Cu": [2.56, 2.57, 2.58, 2.58, 2.59, 2.6, 2.6, 2.62, 2.62, 2.65, 2.66]}, "next_atom_beyond_those_A": 3.53, "Voronoi_volume_A3": 13.4, "from_the_nearest_Cu_site_A": 0.07, "Bader_charge_e": 1.38, "moment_muB": 0.0}, "emptiest_Cu_site_before_it_was_emptied": {"height_A": 1.19, "neighbours_A": {"Cu": [2.39, 2.49, 2.51, 2.51, 2.51, 2.51, 2.53, 2.53, 2.57, 2.59, 2.59]}, "next_atom_beyond_those_A": 3.48, "Voronoi_volume_A3": 11.8}, "nearest_atom_to_that_site_now_A": 2.26, "Ti_to_that_A": 2.58, "over_the_lowest_form_eV": {"r²SCAN": 0.4}}, {"form": "D", "Ti": {"height_A": 1.11, "neighbours_A": {"Cu": [2.42, 2.55, 2.55, 2.57, 2.57, 2.59, 2.59, 2.59, 2.6, 2.61, 2.66]}, "next_atom_beyond_those_A": 3.23, "Voronoi_volume_A3": 12.5, "from_the_nearest_Cu_site_A": 0.13, "Bader_charge_e": 1.37, "moment_muB": -0.0}, "emptiest_Cu_site_before_it_was_emptied": {"height_A": 1.19, "neighbours_A": {"Cu": [2.39, 2.49, 2.51, 2.51, 2.51, 2.51, 2.53, 2.53, 2.57, 2.59, 2.59]}, "next_atom_beyond_those_A": 3.48, "Voronoi_volume_A3": 11.8}, "nearest_atom_to_that_site_now_A": 2.2, "Ti_to_that_A": 3.49, "over_the_lowest_form_eV": {"r²SCAN": 0.51}}, {"form": "E", "Ti": {"height_A": 1.03, "neighbours_A": {"Cu": [2.41, 2.52, 2.53, 2.56, 2.59, 2.64, 2.65, 2.68, 2.72, 2.74, 2.96]}, "next_atom_beyond_those_A": 3.3, "Voronoi_volume_A3": 14.0, "from_the_nearest_Cu_site_A": 0.34, "Bader_charge_e": 1.39, "moment_muB": 0.0}, "emptiest_Cu_site_before_it_was_emptied": {"height_A": 0.0, "neighbours_A": {"Cu": [2.53, 2.53, 2.57, 2.57, 2.57, 2.57, 2.57, 2.57, 2.59, 2.59, 2.59, 2.59]}, "next_atom_beyond_those_A": 3.6, "Voronoi_volume_A3": 12.1}, "nearest_atom_to_that_site_now_A": 2.3, "Ti_to_that_A": 2.3, "over_the_lowest_form_eV": {"r²SCAN": 0.7}}], "lowest_form_over_the_lowest_state_of_Ti_here_eV": {"r²SCAN": 0.67, "PBEsol": 0.75, "RPBE": 0.65}, "main_hops": [{"hop": 1, "between_forms": ["B", "B"], "atoms_that_move_A": [["Ti", 1.98]], "Ti_at_the_top": {"height_A": 1.05, "neighbours_A": {"Cu": [2.42, 2.44, 2.45, 2.55, 2.55, 2.76, 2.76, 2.76, 2.77]}, "next_atom_beyond_those_A": 3.32, "Voronoi_volume_A3": 14.8, "Bader_charge_e": 1.39, "moment_muB": 0.0}, "top_over_its_two_ends_eV": {"r²SCAN": [0.21, 0.21]}, "top_over_the_lowest_form_eV": {"r²SCAN": 0.57}}, {"hop": 2, "between_forms": ["A", "D"], "atoms_that_move_A": [["Cu", 2.3]], "Cu_at_the_top": {"height_A": 1.14, "neighbours_A": {"Cu": [2.35, 2.37, 2.43, 2.58, 2.65, 2.68, 2.93], "Ti": [2.43]}, "next_atom_beyond_those_A": 2.97, "Voronoi_volume_A3": 13.9, "Bader_charge_e": -0.12, "moment_muB": -0.0}, "top_over_its_two_ends_eV": {"r²SCAN": [0.63, 0.12]}, "top_over_the_lowest_form_eV": {"r²SCAN": 0.63}}, {"hop": 3, "between_forms": ["D", "B"], "atoms_that_move_A": [["Cu", 2.0]], "Cu_at_the_top": {"height_A": 0.12, "neighbours_A": {"Cu": [2.37, 2.46, 2.49, 2.63, 2.76, 2.84, 2.97, 3.01], "Ti": [2.73]}, "next_atom_beyond_those_A": 3.03, "Voronoi_volume_A3": 15.3, "Bader_charge_e": 0.02, "moment_muB": 0.0}, "top_over_its_two_ends_eV": {"r²SCAN": [0.2, 0.36]}, "top_over_the_lowest_form_eV": {"r²SCAN": 0.72}}, {"hop": 4, "between_forms": ["E", "one that isn't listed"], "atoms_that_move_A": [["Cu", 2.35]], "Cu_at_the_top": {"height_A": 0.02, "neighbours_A": {"Cu": [2.35, 2.35, 2.49, 2.49, 2.52, 2.58, 2.6, 2.66]}, "next_atom_beyond_those_A": 3.13, "Voronoi_volume_A3": 14.3, "Bader_charge_e": 0.01, "moment_muB": 0.0}, "top_over_the_lowest_form_eV": {"r²SCAN": 1.03}}, {"hop": 5, "between_forms": ["one that isn't listed", "one that isn't listed"], "atoms_that_move_A": [["Cu", 2.43]], "Cu_at_the_top": {"height_A": 1.62, "neighbours_A": {"Cu": [2.35, 2.36, 2.37, 2.37]}, "next_atom_beyond_those_A": 2.62, "Voronoi_volume_A3": 14.5, "Bader_charge_e": 0.08, "moment_muB": -0.0}, "top_over_the_lowest_form_eV": {"r²SCAN": 1.04}}, {"hop": 6, "between_forms": ["one that isn't listed", "one that isn't listed"], "atoms_that_move_A": [["Cu", 2.58]], "Cu_at_the_top": {"height_A": 0.75, "neighbours_A": {"Cu": [2.34, 2.37, 2.38, 2.49, 2.56, 2.58, 2.59]}, "next_atom_beyond_those_A": 3.07, "Voronoi_volume_A3": 14.2, "Bader_charge_e": 0.01, "moment_muB": 0.0}, "top_over_the_lowest_form_eV": {"r²SCAN": 1.04}}, {"hop": 7, "between_forms": ["E", "C"], "atoms_that_move_A": [["Ti", 2.29]], "Ti_at_the_top": {"height_A": 0.65, "neighbours_A": {"Cu": [2.41, 2.43, 2.48, 2.51, 2.63, 2.64, 2.69, 2.96, 2.98]}, "next_atom_beyond_those_A": 3.12, "Voronoi_volume_A3": 14.9, "Bader_charge_e": 1.4, "moment_muB": -0.0}, "top_over_its_two_ends_eV": {"r²SCAN": [0.36, 0.66]}, "top_over_the_lowest_form_eV": {"r²SCAN": 1.06}}], "lowest_route_along_[1-10]": {"hops_in_a_repeat": 5, "repeat_A": {"[1-10]": 2.53, "[33-2]": 0.0}, "highest_hop": 3, "migration_barrier_eV": {"r²SCAN": 0.72, "PBEsol": 0.71, "RPBE": 0.54}}, "lowest_route_along_[33-2]": {"hops_in_a_repeat": 12, "repeat_A": {"[1-10]": 1.26, "[33-2]": 4.19}, "highest_hop": 7, "migration_barrier_eV": {"r²SCAN": 1.06, "PBEsol": 1.07, "RPBE": 0.9}}}, {"defect": "Ti as an interstitial, or on a site beside an interstitial Cu atom", "not_calculated": "The learned potential put this defect's forms, and any routes that it found, over 1 eV above another's."}], "result": {"in the perfect crystal": {"carried_in_r²SCAN_by": "Ti in place of Cu, with one Cu vacancy", "activation_energy_eV": {"r²SCAN": 1.87, "PBEsol": 1.97, "RPBE": 1.62}}, "along [1-10]": {"carried_in_r²SCAN_by": "Ti in place of Cu, with one Cu vacancy", "activation_energy_eV": {"r²SCAN": 1.39, "PBEsol": 1.46, "RPBE": 1.19}}, "along [33-2]": {"carried_in_r²SCAN_by": "Ti in place of Cu, with one Cu vacancy", "activation_energy_eV": {"r²SCAN": 1.73, "PBEsol": 1.82, "RPBE": 1.55}}, "segregation_energy_eV_negative_if_bound": {"r²SCAN": -0.17, "PBEsol": -0.18, "RPBE": -0.13}, "easiest_top_over_the_lowest_state_in_the_perfect_crystal_eV": {"r²SCAN": 1.22, "PBEsol": 1.28, "RPBE": 1.05}, "easiest_direction_less_the_perfect_crystal_eV": {"r²SCAN": -0.48, "PBEsol": -0.51, "RPBE": -0.43}, "agreement": "The methods agree on the sign. In r²SCAN, PBEsol and RPBE the activation energy is lower along the boundary. They span 0.08 eV, or 16% of the largest.", "with_the_segregation_energy_counted": {"about": "That difference plus the segregation energy is the change in the activation energy of the flux of Ti, while it's dilute and in equilibrium with the perfect crystal. A strongly bound one soon fills its sites, and then gains less.", "easiest_direction_less_the_perfect_crystal_eV": {"r²SCAN": -0.65, "PBEsol": -0.69, "RPBE": -0.56}, "agreement": "The methods agree on the sign. In r²SCAN, PBEsol and RPBE that flux has a lower activation energy along the boundary. They span 0.13 eV, or 19% of the largest."}, "log10_rates": {"about": "The common logarithm of (kT/h) exp(−E/kT), per second, with that activation energy as E. The prefactor is assumed, and entropies and correlation are left out, so it may be off by a few powers of ten.", "at_100_C": {"easiest direction": {"r²SCAN": -5.9, "PBEsol": -6.8, "RPBE": -3.2, "spread": 3.6}, "perfect crystal": {"r²SCAN": -12.4, "PBEsol": -13.7, "RPBE": -9.0, "spread": 4.7}}, "at_400_C": {"easiest direction": {"r²SCAN": 2.7, "PBEsol": 2.2, "RPBE": 4.2, "spread": 2.0}, "perfect crystal": {"r²SCAN": -0.9, "PBEsol": -1.6, "RPBE": 1.0, "spread": 2.6}}}}, "structures": {"of": "Ti in place of Cu, with one Cu vacancy, at the boundary, relaxed in r²SCAN", "cell_A": [[5.0567, -8.3857, 0.0], [5.0567, 8.3857, 0.0], [0.0, 0.0, 24.0057]], "boundary_at_z_A": 12.0, "symbols": "Cu Cu Cu Cu Cu Cu Cu Cu Cu Cu Cu Cu Cu Cu Cu Cu Cu Cu Cu Cu Cu Cu Cu Cu Cu Cu Cu Cu Cu Cu Cu Cu Cu Cu Cu Cu Cu Cu Cu Cu Cu Cu Cu Cu Cu Cu Cu Cu Cu Cu Cu Cu Cu Cu Cu Cu Cu Cu Cu Cu Cu Cu Cu Cu Cu Cu Cu Cu Cu Cu Cu Cu Cu Cu Cu Cu Cu Cu Cu Cu Cu Cu Cu Cu Cu Cu Cu Cu Cu Cu Cu Cu Cu Cu Cu Cu Cu Cu Cu Cu Cu Cu Cu Cu Cu Cu Cu Cu Cu Cu Cu Cu Cu Cu Cu Cu Cu Cu Cu Cu Cu Cu Cu Cu Cu Cu Cu Cu Cu Cu Cu Cu Cu Cu Cu Cu Cu Cu Cu Cu Cu Cu Cu Cu Cu Cu Cu Cu Cu Cu Cu Cu Cu Cu Cu Cu Cu Cu Cu Cu Cu Cu Cu Cu Cu Cu Cu Cu Cu Cu Cu Cu Cu Cu Ti", "lowest_form_A": [[3.16, 2.12, 0.0], [1.9, 0.2, 1.2], [1.9, 0.2, 22.81], [5.69, 2.12, 0.0], [4.42, 0.2, 1.2], [4.42, 0.2, 22.81], [6.95, 6.31, 0.0], [5.69, 4.39, 1.2], [5.69, 4.39, 22.81], [6.95, -2.08, 0.0], [5.69, -4.0, 1.2], [5.69, -4.0, 22.81], [8.22, 2.12, 0.0], [6.95, 0.2, 1.2], [6.95, 0.2, 22.81], [9.48, 6.31, 0.0], [8.22, 4.39, 1.2], [8.22, 4.39, 22.81], [9.48, -2.08, 0.0], [8.22, -4.0, 1.2], [8.22, -4.0, 22.81], [10.75, 2.12, 0.0], [9.48, 0.2, 1.2], [9.48, 0.2, 22.81], [1.9, 2.47, 2.21], [0.64, 0.57, 3.33], [3.17, 2.85, 4.39], [1.91, 0.95, 5.49], [1.91, 3.25, 6.57], [0.66, 1.35, 7.66], [3.15, 3.63, 8.76], [1.92, 1.76, 9.88], [0.6, 1.95, 12.01], [1.92, 1.76, 14.14], [3.16, 3.62, 15.29], [0.66, 1.33, 16.36], [1.91, 3.23, 17.45], [1.91, 0.94, 18.52], [3.17, 2.84, 19.62], [0.64, 0.56, 20.67], [1.9, 2.47, 21.8], [4.42, 2.47, 2.21], [3.16, 0.57, 3.33], [5.69, 2.85, 4.38], [4.43, 0.95, 5.48], [4.43, 3.23, 6.55], [3.17, 1.35, 7.65], [5.71, 3.61, 8.67], [4.44, 1.7, 9.78], [4.47, 3.95, 10.81], [3.26, 1.95, 12.01], [4.38, 3.94, 13.18], [4.44, 1.7, 14.23], [5.7, 3.6, 15.31], [3.17, 1.33, 16.36], [4.43, 3.22, 17.45], [4.43, 0.94, 18.52], [5.7, 2.84, 19.62], [3.16, 0.56, 20.67], [4.43, 2.47, 21.8], [5.69, 6.66, 2.21], [4.43, 4.76, 3.33], [6.96, 7.04, 4.38], [5.7, 5.14, 5.48], [5.7, 7.43, 6.54], [4.43, 5.52, 7.65], [6.97, 7.81, 8.68], [5.71, 5.89, 9.79], [5.72, 8.14, 10.8], [4.43, 6.22, 12.0], [5.73, 8.13, 13.21], [5.7, 5.87, 14.2], [6.98, 7.79, 15.32], [4.43, 5.51, 16.35], [5.7, 7.41, 17.47], [5.7, 5.13, 18.52], [6.96, 7.03, 19.62], [4.43, 4.76, 20.67], [5.69, 6.66, 21.8], [5.69, -1.72, 2.2], [4.43, -3.62, 3.33], [6.96, -1.35, 4.38], [5.7, -3.24, 5.48], [5.71, -0.96, 6.54], [4.46, -2.87, 7.64], [6.97, -0.59, 8.69], [5.73, -2.5, 9.85], [5.68, -0.17, 10.8], [4.48, -2.16, 12.0], [5.68, -0.17, 13.22], [5.74, -2.53, 14.15], [6.98, -0.6, 15.31], [4.46, -2.88, 16.36], [5.71, -0.97, 17.47], [5.7, -3.25, 18.53], [6.96, -1.35, 19.63], [4.43, -3.63, 20.67], [5.69, -1.72, 21.8], [6.96, 2.47, 2.21], [5.69, 0.57, 3.33], [8.23, 2.85, 4.38], [6.96, 0.94, 5.48], [6.97, 3.23, 6.53], [5.71, 1.32, 7.63], [8.24, 3.61, 8.67], [6.98, 1.72, 9.79], [6.98, 3.98, 10.8], [5.74, 2.07, 12.01], [6.98, 3.98, 13.19], [6.98, 1.71, 14.22], [8.25, 3.6, 15.31], [5.71, 1.31, 16.37], [6.97, 3.22, 17.46], [6.96, 0.94, 18.53], [8.23, 2.84, 19.62], [5.69, 0.56, 20.67], [6.96, 2.47, 21.8], [8.22, 6.66, 2.21], [6.96, 4.76, 3.33], [9.49, 7.04, 4.38], [8.23, 5.14, 5.48], [8.23, 7.43, 6.54], [6.97, 5.52, 7.63], [9.5, 7.8, 8.67], [8.24, 5.89, 9.79], [8.23, 8.14, 10.8], [6.98, 6.24, 12.0], [8.24, 8.14, 13.21], [8.26, 5.87, 14.2], [9.5, 7.78, 15.33], [6.97, 5.51, 16.36], [8.23, 7.41, 17.47], [8.23, 5.13, 18.52], [9.49, 7.04, 19.63], [6.96, 4.76, 20.67], [8.22, 6.66, 21.8], [8.22, -1.72, 2.2], [6.96, -3.62, 3.33], [9.49, -1.34, 4.38], [8.23, -3.24, 5.48], [8.23, -0.96, 6.54], [6.97, -2.86, 7.65], [9.5, -0.58, 8.67], [8.22, -2.5, 9.85], [8.27, -0.17, 10.8], [6.98, -1.86, 12.03], [8.28, -0.17, 13.22], [8.21, -2.53, 14.15], [9.51, -0.6, 15.33], [6.97, -2.87, 16.36], [8.23, -0.97, 17.47], [8.23, -3.25, 18.52], [9.49, -1.35, 19.63], [6.96, -3.63, 20.67], [8.22, -1.72, 21.8], [9.49, 2.47, 2.21], [8.22, 0.57, 3.33], [10.76, 2.85, 4.39], [9.5, 0.95, 5.48], [9.51, 3.23, 6.55], [8.24, 1.32, 7.63], [10.8, 3.63, 8.76], [9.51, 1.71, 9.79], [9.49, 3.95, 10.81], [8.23, 2.07, 12.01], [9.58, 3.94, 13.18], [9.52, 1.7, 14.23], [10.79, 3.61, 15.29], [8.24, 1.31, 16.37], [9.5, 3.22, 17.46], [9.5, 0.94, 18.52], [10.76, 2.84, 19.62], [8.22, 0.56, 20.67], [9.48, 2.47, 21.8], [1.93, 4.11, 11.57]], "top_of_the_easiest_route_A": [[3.16, 2.12, 0.0], [1.9, 0.2, 1.2], [1.9, 0.2, 22.81], [5.69, 2.12, 0.0], [4.42, 0.2, 1.2], [4.42, 0.2, 22.81], [6.95, 6.31, 0.0], [5.69, 4.39, 1.2], [5.69, 4.39, 22.81], [6.95, -2.08, 0.0], [5.69, -4.0, 1.2], [5.69, -4.0, 22.81], [8.22, 2.12, 0.0], [6.95, 0.2, 1.2], [6.95, 0.2, 22.81], [9.48, 6.31, 0.0], [8.22, 4.39, 1.2], [8.22, 4.39, 22.81], [9.48, -2.08, 0.0], [8.22, -4.0, 1.2], [8.22, -4.0, 22.81], [10.75, 2.12, 0.0], [9.48, 0.2, 1.2], [9.48, 0.2, 22.81], [1.89, 2.47, 2.2], [0.63, 0.57, 3.33], [3.16, 2.86, 4.38], [1.9, 0.96, 5.47], [1.89, 3.25, 6.52], [0.64, 1.34, 7.61], [3.18, 3.63, 8.66], [1.92, 1.68, 9.76], [0.64, 2.03, 12.02], [2.08, 3.95, 13.28], [1.94, 1.69, 14.24], [3.24, 3.61, 15.37], [0.66, 1.31, 16.39], [1.93, 3.22, 17.48], [1.92, 0.94, 18.54], [3.18, 2.84, 19.63], [0.64, 0.56, 20.68], [1.9, 2.47, 21.8], [4.42, 2.47, 2.2], [3.16, 0.57, 3.33], [5.69, 2.86, 4.36], [4.42, 0.96, 5.48], [4.43, 3.24, 6.52], [3.16, 1.35, 7.63], [5.66, 3.64, 8.69], [4.42, 1.83, 9.89], [4.45, 4.08, 11.88], [3.16, 1.96, 12.04], [4.46, 1.76, 14.18], [5.72, 3.62, 15.3], [3.2, 1.32, 16.37], [4.47, 3.23, 17.48], [4.45, 0.94, 18.53], [5.71, 2.84, 19.63], [3.17, 0.56, 20.68], [4.43, 2.47, 21.8], [5.69, 6.67, 2.2], [4.42, 4.77, 3.32], [6.95, 7.05, 4.37], [5.68, 5.15, 5.47], [5.68, 7.43, 6.52], [4.42, 5.54, 7.64], [6.95, 7.78, 8.67], [5.66, 5.88, 9.84], [5.72, 8.2, 10.8], [4.44, 6.45, 12.01], [5.75, 8.18, 13.22], [5.72, 5.86, 14.17], [6.99, 7.78, 15.34], [4.47, 5.52, 16.36], [5.72, 7.41, 17.48], [5.72, 5.14, 18.53], [6.98, 7.04, 19.64], [4.44, 4.76, 20.68], [5.7, 6.66, 21.8], [5.69, -1.72, 2.21], [4.42, -3.62, 3.33], [6.95, -1.34, 4.38], [5.68, -3.23, 5.48], [5.69, -0.95, 6.55], [4.41, -2.85, 7.63], [6.96, -0.57, 8.68], [5.67, -2.46, 9.8], [5.68, -0.2, 10.81], [4.47, -2.14, 12.0], [5.72, -0.21, 13.22], [5.76, -2.5, 14.2], [7.0, -0.59, 15.33], [4.46, -2.87, 16.36], [5.72, -0.97, 17.47], [5.72, -3.25, 18.52], [6.97, -1.35, 19.63], [4.44, -3.63, 20.68], [5.7, -1.72, 21.8], [6.95, 2.47, 2.2], [5.69, 0.57, 3.33], [8.21, 2.86, 4.37], [6.95, 0.96, 5.48], [6.94, 3.23, 6.53], [5.68, 1.35, 7.66], [8.18, 3.62, 8.67], [6.95, 1.72, 9.79], [6.85, 3.96, 10.81], [5.75, 1.99, 12.03], [6.97, 3.97, 13.18], [6.98, 1.72, 14.22], [8.26, 3.6, 15.31], [5.72, 1.33, 16.36], [6.99, 3.23, 17.46], [6.97, 0.94, 18.53], [8.23, 2.84, 19.63], [5.7, 0.57, 20.68], [6.96, 2.47, 21.8], [8.22, 6.66, 2.2], [6.95, 4.77, 3.33], [9.48, 7.05, 4.38], [8.21, 5.15, 5.48], [8.22, 7.44, 6.53], [6.93, 5.52, 7.63], [9.47, 7.84, 8.68], [8.19, 5.9, 9.8], [8.23, 8.16, 10.81], [6.97, 6.23, 12.01], [8.27, 8.13, 13.21], [8.26, 5.86, 14.2], [9.52, 7.79, 15.33], [6.98, 5.51, 16.36], [8.25, 7.41, 17.47], [8.24, 5.14, 18.52], [9.5, 7.04, 19.63], [6.97, 4.76, 20.68], [8.22, 6.66, 21.8], [8.21, -1.72, 2.21], [6.95, -3.62, 3.33], [9.48, -1.34, 4.37], [8.21, -3.23, 5.48], [8.21, -0.95, 6.53], [6.96, -2.85, 7.65], [9.5, -0.56, 8.68], [8.26, -2.47, 9.83], [8.21, -0.16, 10.8], [7.0, -2.08, 12.03], [8.25, -0.16, 13.22], [8.3, -2.5, 14.18], [9.52, -0.6, 15.32], [7.0, -2.87, 16.37], [8.25, -0.97, 17.48], [8.25, -3.25, 18.53], [9.5, -1.35, 19.64], [6.96, -3.63, 20.68], [8.22, -1.72, 21.8], [9.48, 2.47, 2.21], [8.21, 0.57, 3.33], [10.74, 2.86, 4.38], [9.48, 0.96, 5.47], [9.46, 3.24, 6.52], [8.22, 1.34, 7.63], [10.72, 3.62, 8.66], [9.5, 1.72, 9.8], [9.41, 3.99, 10.79], [8.24, 2.09, 12.01], [9.61, 3.97, 13.18], [9.53, 1.71, 14.22], [10.8, 3.6, 15.34], [8.25, 1.32, 16.38], [9.51, 3.23, 17.47], [9.5, 0.94, 18.54], [10.76, 2.84, 19.63], [8.23, 0.57, 20.68], [9.49, 2.47, 21.8], [1.93, 3.97, 10.86]]}, "run_times": ["search for forms and paths on the learned potential PET-MAD, 14 runs (107 to 176 atoms): 2 to 3,021 s each on 8 vCPUs (AMD EPYC, Intel Xeon).", "search for forms and paths on the learned potential PET-MAD, 2 runs (175 to 177 atoms): 1,076 to 4,046 s each on 16 vCPUs (Intel Xeon).", "force constants on the learned potential PET-MAD, from which DFT's optimiser starts, 21 runs (175 to 176 atoms): 51 to 190 s each on 8 vCPUs (AMD EPYC, Intel Xeon).", "r²SCAN relaxations of forms, paths and saddles in the DFT code, 23 runs (175 to 176 atoms): 15 to 95 s each on one H100.", "r²SCAN single point, with a search for lower electronic states, in the DFT code, 19 runs (107 to 176 atoms): 27 to 58 s each on one H100.", "PBEsol stresses of the perfect crystal, for its lattice, in the DFT code (1 atoms): 4 s on 16 vCPUs (AMD EPYC).", "PBEsol single point, with a search for lower electronic states, in the DFT code, 9 runs (107 to 176 atoms): 21 to 48 s each on one H100.", "RPBE stresses of the perfect crystal, for its lattice, in the DFT code (1 atoms): 5 s on 16 vCPUs (AMD EPYC).", "RPBE single point, with a search for lower electronic states, in the DFT code, 9 runs (107 to 176 atoms): 21 to 47 s each on one H100.", "r²SCAN single point, with a search for lower electronic states, in the DFT code, 3 runs (108 to 176 atoms): 371 to 789 s each on 16 vCPUs (AMD EPYC, Intel Xeon 6975P-C).", "PBEsol single point, with a search for lower electronic states, in the DFT code (176 atoms): 521 s on 16 vCPUs (AMD EPYC).", "RPBE single point, with a search for lower electronic states, in the DFT code (176 atoms): 469 s on 16 vCPUs (AMD EPYC).", "r²SCAN relaxations of forms, paths and saddles in the DFT code, 12 runs (107 to 108 atoms): 187 to 1,778 s each on 8 vCPUs (AMD EPYC, AMD EPYC 9755).", "PBEsol single point, with a search for lower electronic states, in the DFT code (108 atoms): 311 s on 8 vCPUs (AMD EPYC).", "RPBE single point, with a search for lower electronic states, in the DFT code (108 atoms): 339 s on 8 vCPUs (AMD EPYC)."]}